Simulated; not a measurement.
{"subject": "Diffusion of Cl in place of Si, with one Si vacancy, along the (101) twin boundary of TiSi2 (C54)", "series": ["Vacancies, alone or with a guest, diffusing along the (101) twin boundary of TiSi2 (C54), in which the moving element changes", "Diffusion of Cl in place of Si, with one Si vacancy, along grain boundaries of TiSi2 (C54), in which the boundary changes"], "method": "Plane-wave PAW r²SCAN, at a cutoff of 360 eV, with no spin–orbit coupling, zero-point energy, tunnelling or entropy. The periodic cell has 168 sites and one defect, 9.6 Å from its images. Its size is fixed, as are the atoms at its second boundary, 14.5 Å away. The perfect crystal's cell has 96 sites, and meshes that are about as dense. A learned potential proposed the defect's forms and the hops between them, some of several atoms at once, within about 4.5 Å of the boundary. An optimiser of ours then relaxed on r²SCAN's forces the forms that might be lowest, and the forms and saddles of the lowest routes, aiming at 0.03 eV/Å, on 6 k-points and with a Gaussian smearing of 0.25 eV. Those runs had no spin. It passed by those of the host's hops that the potential, corrected by the case's DFT results, put about 0.3 eV or more under their route's top. Hops in which atoms pass from site to site in a ring round the cell, or that take an antisite about half its width from the rest of the defect, were left out. Each relaxed hop was traced from end to end, in steps that move no atom by more than about 1 Å, so a short one may have no points but its ends and its top. No frequencies were calculated. Each energy is a single point on 24 k-points, with a search for lower electronic states, extrapolated from a smearing of 0.15 eV. There the program solves a few k-points and interpolates to the rest, and the search's trials take a coarser mesh. The other methods are such single points on r²SCAN's deciding structures, on 24 k-points, scaled to their own volume of TiSi2: PBEsol (390 eV, lengths × 0.996) and RPBE (390 eV, lengths × 1.0114). Lengths, charges and moments are r²SCAN's. A route is a chain of hops that carries Cl on without end, at least partly along the named direction, and its migration barrier is its highest point over that defect's lowest form. A guest and its vacancy or extra atom travel together, within about half the cell's width, so routes on which they part are left out. Of the host's atoms only Si was sent from site to site, so forms and routes with antisites weren't sought, though any that turned up count. They could raise or lower the barrier. Each migration barrier counts from the lowest state in its own cell, so where the boundary binds the mover it can have a higher one than the crystal and still carry more.", "known_errors": "In random cases without a gap, a second search, twice as hard and on another potential, changed the easiest direction's value by 0.03 eV on average (2% of the mean value), and by over 0.1 eV in 4 of 32, and the other direction's by 0.02 eV on average (1% of the mean value), and by over 0.1 eV in 3 of 32. In tests, mostly of metals' grain boundaries, a new search in a cell of about twice the area changed the easiest direction's value by 0.15 eV on average (8% of the mean value), and by over 0.1 eV in 7 of 12, and the other direction's by 0.13 eV on average (6% of the mean value), and by over 0.1 eV in 3 of 11. One ordered boundary or interface at 0 K isn't a real one, which is more disordered and has many routes. ", "lab_check": "Too few measurements could be compared to pass or fail our migration barriers in conducting compounds. The mean error of r²SCAN was 1.56 eV for 3 loosely measured activation energies of guests in films of TiN (205% of their size, with all of ours too high). Such measurements disagree widely, and a film may have open gaps between its grains.", "clean_boundary": {"method": "r²SCAN", "crystal": "C54", "disorientation_deg": 58.59, "energy_J_m2": 0.306, "excess_volume_A": -0.12, "work_of_separation_J_m2": 3.55, "roomiest_hole_radius_A": 1.76, "roomiest_hole_radius_in_the_bulk_A": 1.74, "repeat_in_coincidence_cells": 1, "found_by": "A search of 928 trials on interatomic potentials, ranked by the learned PET-MAD, varied the grains' slide, the boundary's number of atoms and its repeat, at the crystal's composition. r²SCAN relaxed the lowest candidates, and this is the lowest of those that ended soundly, or the simplest that ties with it."}, "in_the_perfect_crystal": [{"defect": "Cl in place of Si, with one Si vacancy", "searched": {"PET-MAD": {"starts": 48, "forms": 19, "paths": 69}, "r²SCAN": {"forms": 6, "paths": 5, "further_tops_looked_at": 7}}, "forms": [{"form": "A", "Cl": {"neighbours_A": {"Ti": [2.47, 2.54, 2.6, 2.71, 2.78], "Si": [2.78, 2.87, 2.88, 2.99, 3.13]}, "next_atom_beyond_those_A": 3.19, "Voronoi_volume_A3": 16.4, "from_the_nearest_Si_site_A": 0.13, "Bader_charge_e": -0.83}, "emptiest_Si_site_before_it_was_emptied": {"neighbours_A": {"Si": [2.52, 2.52, 2.67, 2.79, 2.79, 3.19, 3.19, 3.19, 3.19], "Ti": [2.55, 2.55, 2.74, 2.74, 2.78]}, "next_atom_beyond_those_A": 4.18, "Voronoi_volume_A3": 13.9}, "nearest_atom_to_that_site_now_A": 2.4, "Cl_to_that_A": 2.4, "over_the_lowest_form_eV": {"r²SCAN": 0.0}}, {"form": "B", "Cl": {"neighbours_A": {"Ti": [2.35, 2.54, 2.58, 2.64], "Si": [2.73, 2.96, 2.98]}, "next_atom_beyond_those_A": 3.06, "Voronoi_volume_A3": 16.5, "from_the_nearest_Si_site_A": 0.39, "Bader_charge_e": -0.84}, "emptiest_Si_site_before_it_was_emptied": {"neighbours_A": {"Si": [2.52, 2.52, 2.67, 2.79, 2.79, 3.19, 3.19, 3.19, 3.19], "Ti": [2.55, 2.55, 2.74, 2.74, 2.78]}, "next_atom_beyond_those_A": 4.18, "Voronoi_volume_A3": 13.9}, "nearest_atom_to_that_site_now_A": 2.4, "Cl_to_that_A": 2.4, "over_the_lowest_form_eV": {"r²SCAN": 0.29}}, {"form": "C", "Cl": {"neighbours_A": {"Ti": [2.5, 2.5, 2.62, 2.62, 2.73], "Si": [2.8, 2.83, 2.83, 2.93, 2.93, 3.22, 3.22, 3.24, 3.24]}, "next_atom_beyond_those_A": 4.17, "Voronoi_volume_A3": 14.8, "from_the_nearest_Si_site_A": 0.02, "Bader_charge_e": -0.83}, "emptiest_Si_site_before_it_was_emptied": {"neighbours_A": {"Si": [2.52, 2.52, 2.67, 2.79, 2.79, 3.19, 3.19, 3.19, 3.19], "Ti": [2.55, 2.55, 2.74, 2.74, 2.78]}, "next_atom_beyond_those_A": 4.18, "Voronoi_volume_A3": 13.9}, "nearest_atom_to_that_site_now_A": 2.43, "Cl_to_that_A": 5.47, "over_the_lowest_form_eV": {"r²SCAN": 0.81}}, {"form": "D", "Cl": {"neighbours_A": {"Ti": [2.49, 2.51, 2.63, 2.68, 2.76], "Si": [2.78, 2.8, 2.83, 2.94, 2.94, 3.21, 3.23, 3.24, 3.24]}, "next_atom_beyond_those_A": 4.14, "Voronoi_volume_A3": 15.0, "from_the_nearest_Si_site_A": 0.04, "Bader_charge_e": -0.83}, "emptiest_Si_site_before_it_was_emptied": {"neighbours_A": {"Si": [2.52, 2.52, 2.67, 2.79, 2.79, 3.19, 3.19, 3.19, 3.19], "Ti": [2.55, 2.55, 2.74, 2.74, 2.78]}, "next_atom_beyond_those_A": 4.18, "Voronoi_volume_A3": 13.9}, "nearest_atom_to_that_site_now_A": 2.51, "Cl_to_that_A": 4.72, "over_the_lowest_form_eV": {"r²SCAN": 0.88}}], "main_hops": [{"hop": 1, "between_forms": ["B", "B"], "atoms_that_move_A": [["Cl", 2.01]], "Cl_at_the_top": {"neighbours_A": {"Ti": [2.25, 2.4, 2.4], "Si": [2.77, 2.77]}, "next_atom_beyond_those_A": 3.21, "Voronoi_volume_A3": 17.9, "Bader_charge_e": -0.82}, "top_over_its_two_ends_eV": {"r²SCAN": [0.45, 0.45]}, "top_over_the_lowest_form_eV": {"r²SCAN": 0.74}}, {"hop": 2, "between_forms": ["one that isn't listed", "D"], "atoms_that_move_A": [["Si", 2.5]], "Si_at_the_top": {"neighbours_A": {"Si": [2.31, 2.44], "Ti": [2.5, 2.51, 2.58, 2.66]}, "next_atom_beyond_those_A": 3.16, "Voronoi_volume_A3": 16.5, "Bader_charge_e": -0.75}, "top_over_the_lowest_form_eV": {"r²SCAN": 1.05}}, {"hop": 3, "between_forms": ["C", "D"], "atoms_that_move_A": [["Si", 2.56]], "Si_at_the_top": {"neighbours_A": {"Si": [2.29, 2.46], "Ti": [2.5, 2.51, 2.61, 2.69]}, "next_atom_beyond_those_A": 3.27, "Voronoi_volume_A3": 16.6, "Bader_charge_e": -0.69}, "top_over_its_two_ends_eV": {"r²SCAN": [0.34, 0.28]}, "top_over_the_lowest_form_eV": {"r²SCAN": 1.16}}], "lowest_route_in_any_direction": {"hops_in_a_repeat": 18, "repeat_A": 4.78, "highest_hop": 3, "migration_barrier_eV": {"r²SCAN": 1.16, "PBEsol": 1.19, "RPBE": 1.13}}}], "at_the_boundary": [{"defect": "Cl in place of Si, with one Si vacancy", "searched": {"PET-MAD": {"starts": 156, "forms": 121, "paths": 376}, "r²SCAN": {"forms": 39, "paths": 32, "further_tops_looked_at": 13}}, "forms": [{"form": "A", "Cl": {"height_A": 0.0, "neighbours_A": {"Ti": [2.41, 2.41, 2.59, 2.75, 2.75], "Si": [2.89, 2.89, 2.97]}, "next_atom_beyond_those_A": 3.09, "Voronoi_volume_A3": 16.4, "from_the_nearest_Si_site_A": 0.31, "Bader_charge_e": -0.83}, "emptiest_Si_site_before_it_was_emptied": {"height_A": 0.0, "neighbours_A": {"Ti": [2.55, 2.55, 2.62, 2.62, 2.71], "Si": [2.57, 2.57, 2.64, 2.64, 2.87, 3.04]}, "next_atom_beyond_those_A": 3.32, "Voronoi_volume_A3": 13.6}, "nearest_atom_to_that_site_now_A": 2.29, "Cl_to_that_A": 2.29, "over_the_lowest_form_eV": {"r²SCAN": 0.0}}, {"form": "B", "Cl": {"height_A": 4.13, "neighbours_A": {"Ti": [2.46, 2.57, 2.65, 2.68, 2.8], "Si": [2.75, 2.88, 2.92, 3.0, 3.11]}, "next_atom_beyond_those_A": 3.19, "Voronoi_volume_A3": 16.6, "from_the_nearest_Si_site_A": 0.16, "Bader_charge_e": -0.82}, "emptiest_Si_site_before_it_was_emptied": {"height_A": 4.1, "neighbours_A": {"Si": [2.51, 2.51, 2.66, 2.79, 2.8, 3.17, 3.18, 3.2, 3.22], "Ti": [2.55, 2.57, 2.72, 2.76, 2.79]}, "next_atom_beyond_those_A": 4.16, "Voronoi_volume_A3": 14.0}, "nearest_atom_to_that_site_now_A": 2.33, "Cl_to_that_A": 2.36, "over_the_lowest_form_eV": {"r²SCAN": 1.37}}, {"form": "C", "Cl": {"height_A": 4.11, "neighbours_A": {"Ti": [2.51, 2.56, 2.58, 2.73, 2.8], "Si": [2.77, 2.88, 2.91, 3.0, 3.11, 3.16]}, "next_atom_beyond_those_A": 3.26, "Voronoi_volume_A3": 16.6, "from_the_nearest_Si_site_A": 0.15, "Bader_charge_e": -0.82}, "emptiest_Si_site_before_it_was_emptied": {"height_A": 4.1, "neighbours_A": {"Si": [2.51, 2.51, 2.66, 2.79, 2.8, 3.17, 3.18, 3.2, 3.22], "Ti": [2.55, 2.57, 2.72, 2.76, 2.79]}, "next_atom_beyond_those_A": 4.16, "Voronoi_volume_A3": 14.0}, "nearest_atom_to_that_site_now_A": 2.34, "Cl_to_that_A": 2.36, "over_the_lowest_form_eV": {"r²SCAN": 1.38}}, {"form": "D", "Cl": {"height_A": 2.09, "neighbours_A": {"Ti": [2.44, 2.54, 2.58, 2.66, 2.85], "Si": [2.73, 2.85, 2.9, 2.98, 3.07]}, "next_atom_beyond_those_A": 3.16, "Voronoi_volume_A3": 16.1, "from_the_nearest_Si_site_A": 0.16, "Bader_charge_e": -0.83}, "emptiest_Si_site_before_it_was_emptied": {"height_A": 2.07, "neighbours_A": {"Si": [2.51, 2.51, 2.64, 2.73, 2.78, 3.11, 3.18, 3.18, 3.2], "Ti": [2.53, 2.53, 2.71, 2.72, 2.8]}, "next_atom_beyond_those_A": 4.14, "Voronoi_volume_A3": 13.7}, "nearest_atom_to_that_site_now_A": 2.37, "Cl_to_that_A": 2.37, "over_the_lowest_form_eV": {"r²SCAN": 1.44}}, {"form": "E", "Cl": {"height_A": 4.13, "neighbours_A": {"Ti": [2.45, 2.58, 2.64, 2.7, 2.76], "Si": [2.76, 2.89, 2.91, 3.0, 3.12]}, "next_atom_beyond_those_A": 3.18, "Voronoi_volume_A3": 16.1, "from_the_nearest_Si_site_A": 0.17, "Bader_charge_e": -0.81}, "emptiest_Si_site_before_it_was_emptied": {"height_A": 4.1, "neighbours_A": {"Si": [2.51, 2.51, 2.66, 2.79, 2.8, 3.17, 3.18, 3.2, 3.22], "Ti": [2.55, 2.57, 2.72, 2.76, 2.79]}, "next_atom_beyond_those_A": 4.16, "Voronoi_volume_A3": 14.0}, "nearest_atom_to_that_site_now_A": 1.49, "Cl_to_that_A": 2.34, "host_atoms_well_off_their_sites": 1, "over_the_lowest_form_eV": {"r²SCAN": 1.48}}, {"form": "F", "Cl": {"height_A": 2.09, "neighbours_A": {"Ti": [2.44, 2.53, 2.55, 2.67, 2.85], "Si": [2.73, 2.86, 2.88, 2.97, 3.03]}, "next_atom_beyond_those_A": 3.19, "Voronoi_volume_A3": 16.0, "from_the_nearest_Si_site_A": 0.15, "Bader_charge_e": -0.83}, "emptiest_Si_site_before_it_was_emptied": {"height_A": 2.07, "neighbours_A": {"Si": [2.51, 2.51, 2.64, 2.73, 2.78, 3.11, 3.18, 3.18, 3.2], "Ti": [2.53, 2.53, 2.71, 2.72, 2.8]}, "next_atom_beyond_those_A": 4.14, "Voronoi_volume_A3": 13.7}, "nearest_atom_to_that_site_now_A": 2.37, "Cl_to_that_A": 2.37, "over_the_lowest_form_eV": {"r²SCAN": 1.49}}, {"form": "G", "Cl": {"height_A": 4.11, "neighbours_A": {"Ti": [2.5, 2.53, 2.65, 2.65, 2.78], "Si": [2.76, 2.77, 2.78, 2.93, 2.94, 3.21, 3.21, 3.22, 3.25]}, "next_atom_beyond_those_A": 4.13, "Voronoi_volume_A3": 14.9, "from_the_nearest_Si_site_A": 0.03, "Bader_charge_e": -0.82}, "emptiest_Si_site_before_it_was_emptied": {"height_A": 0.0, "neighbours_A": {"Si": [2.5, 2.5, 2.73, 2.73, 2.87, 3.04, 3.11, 3.11], "Ti": [2.52, 2.53, 2.66, 2.72, 2.72]}, "next_atom_beyond_those_A": 3.36, "Voronoi_volume_A3": 13.6}, "nearest_atom_to_that_site_now_A": 2.4, "Cl_to_that_A": 5.48, "over_the_lowest_form_eV": {"r²SCAN": 2.05}}], "main_hops": [{"hop": 1, "between_forms": ["B", "C"], "atoms_that_move_A": [["Cl", 2.21]], "Cl_at_the_top": {"height_A": 4.13, "neighbours_A": {"Ti": [2.35, 2.39]}, "next_atom_beyond_those_A": 2.76, "Voronoi_volume_A3": 18.5, "Bader_charge_e": -0.78}, "top_over_its_two_ends_eV": {"r²SCAN": [1.0, 0.98]}, "top_over_the_lowest_form_eV": {"r²SCAN": 2.36}}, {"hop": 2, "between_forms": ["one that isn't listed", "one that isn't listed"], "atoms_that_move_A": [["Si", 1.57]], "Si_at_the_top": {"height_A": 3.49, "neighbours_A": {"Si": [2.24, 2.46, 2.86], "Ti": [2.46, 2.5, 2.6, 2.74]}, "next_atom_beyond_those_A": 3.31, "Voronoi_volume_A3": 15.8}, "top_over_the_lowest_form_eV": {"r²SCAN": 2.38}}, {"hop": 3, "between_forms": ["G", "E"], "atoms_that_move_A": [["Si", 2.33], ["Si", 1.27]], "Si_at_the_top": {"height_A": 1.33, "neighbours_A": {"Ti": [2.44, 2.46], "Si": [2.51, 2.56, 2.57, 2.64, 2.89]}, "next_atom_beyond_those_A": 3.09, "Voronoi_volume_A3": 16.0, "Bader_charge_e": -0.38}, "top_over_its_two_ends_eV": {"r²SCAN": [0.42, 1.0]}, "top_over_the_lowest_form_eV": {"r²SCAN": 2.48}}, {"hop": 4, "between_forms": ["one that isn't listed", "one that isn't listed"], "atoms_that_move_A": [["Si", 2.27]], "Si_at_the_top": {"height_A": 2.22, "neighbours_A": {"Ti": [2.42, 2.48], "Si": [2.48, 2.55, 2.7, 2.78]}, "next_atom_beyond_those_A": 3.07, "Voronoi_volume_A3": 17.0, "Bader_charge_e": -0.49}, "top_over_the_lowest_form_eV": {"r²SCAN": 2.49}}, {"hop": 5, "between_forms": ["one that isn't listed", "one that isn't listed"], "atoms_that_move_A": [["Si", 2.52]], "Si_at_the_top": {"height_A": 2.05, "neighbours_A": {"Si": [2.42, 2.47, 2.68, 2.74], "Ti": [2.51, 2.52, 2.86, 2.88]}, "next_atom_beyond_those_A": 3.13, "Voronoi_volume_A3": 16.2, "Bader_charge_e": -0.49}, "top_over_the_lowest_form_eV": {"r²SCAN": 2.49}}, {"hop": 6, "between_forms": ["one that isn't listed", "one that isn't listed"], "atoms_that_move_A": [["Si", 3.02]], "Si_at_the_top": {"height_A": 0.0, "neighbours_A": {"Si": [2.41], "Ti": [2.46, 2.46], "Cl": [2.49]}, "next_atom_beyond_those_A": 2.86, "Voronoi_volume_A3": 16.6, "Bader_charge_e": -0.48}, "top_over_the_lowest_form_eV": {"r²SCAN": 2.51}}, {"hop": 7, "between_forms": ["F", "D"], "atoms_that_move_A": [["Cl", 2.22]], "Cl_at_the_top": {"height_A": 2.15, "neighbours_A": {"Ti": [2.3, 2.35]}, "next_atom_beyond_those_A": 2.77, "Voronoi_volume_A3": 17.9, "Bader_charge_e": -0.79}, "top_over_its_two_ends_eV": {"r²SCAN": [1.05, 1.1]}, "top_over_the_lowest_form_eV": {"r²SCAN": 2.54}}], "lowest_route_along_[010]": {"hops_in_a_repeat": 34, "repeat_A": {"[010]": 8.23, "[-101]": 0.0}, "highest_hop": 7, "migration_barrier_eV": {"r²SCAN": 2.54, "PBEsol": 2.4, "RPBE": 2.25}}, "lowest_route_along_[-101]": {"hops_in_a_repeat": 18, "repeat_A": {"[010]": 0.0, "[-101]": 4.89}, "highest_hop": 3, "migration_barrier_eV": {"r²SCAN": 2.48, "PBEsol": 2.42, "RPBE": 2.28}}}], "result": {"in the perfect crystal": {"migration_barrier_eV": {"r²SCAN": 1.16, "PBEsol": 1.19, "RPBE": 1.13}}, "along [010]": {"migration_barrier_eV": {"r²SCAN": 2.54, "PBEsol": 2.4, "RPBE": 2.25}}, "along [-101]": {"migration_barrier_eV": {"r²SCAN": 2.48, "PBEsol": 2.42, "RPBE": 2.28}}, "segregation_energy_eV_negative_if_bound": {"r²SCAN": -1.44, "PBEsol": -1.34, "RPBE": -1.31}, "easiest_top_over_the_lowest_state_in_the_perfect_crystal_eV": {"r²SCAN": 1.04, "PBEsol": 1.06, "RPBE": 0.95}, "easiest_direction_less_the_perfect_crystal_eV": {"r²SCAN": 1.32, "PBEsol": 1.2, "RPBE": 1.13}, "agreement": "The methods agree on the sign. In r²SCAN, PBEsol and RPBE the migration barrier is higher along the boundary. They span 0.19 eV, or 14% of the largest.", "with_the_segregation_energy_counted": {"about": "That difference plus the segregation energy is the change in the activation energy of the flux that this defect carries, while it's dilute and in equilibrium with the perfect crystal. A strongly bound one soon fills its sites, and then gains less. Another defect may carry more.", "easiest_direction_less_the_perfect_crystal_eV": {"r²SCAN": -0.12, "PBEsol": -0.13, "RPBE": -0.18}, "agreement": "The methods agree on the sign. In r²SCAN, PBEsol and RPBE that flux has a lower activation energy along the boundary. They span 0.06 eV, or 33% of the largest."}, "log10_rates": {"about": "The common logarithm of (kT/h) exp(−E/kT), per second, with that migration barrier as E. The prefactor is assumed, and entropies and correlation are left out, so it may be off by a few powers of ten. It's for a defect that is already there.", "at_100_C": {"easiest direction": {"r²SCAN": -20.6, "PBEsol": -19.5, "RPBE": -17.5, "spread": 3.1}, "perfect crystal": {"r²SCAN": -2.8, "PBEsol": -3.2, "RPBE": -2.4, "spread": 0.8}}, "at_400_C": {"easiest direction": {"r²SCAN": -5.4, "PBEsol": -4.8, "RPBE": -3.7, "spread": 1.7}, "perfect crystal": {"r²SCAN": 4.5, "PBEsol": 4.2, "RPBE": 4.7, "spread": 0.5}}}}, "structures": {"of": "Cl in place of Si, with one Si vacancy, at the boundary, relaxed in r²SCAN", "cell_A": [[8.228, 4.885, 0.0], [-8.228, 4.885, 0.0], [0.0, 0.0, 28.9399]], "boundary_at_z_A": 14.47, "symbols": "Ti Ti Ti Ti Ti Ti Ti Ti Ti Ti Ti Ti Si Si Si Si Si Si Si Si Ti Ti Ti Ti Ti Ti Ti Ti Ti Ti Ti Ti Ti Ti Ti Ti Ti Ti Ti Ti Ti Ti Ti Ti Ti Ti Ti Ti Ti Ti Ti Ti Ti Ti Ti Ti Ti Ti Ti Ti Ti Ti Ti Ti Si Si Si Si Si Si Si Si Si Si Si Si Si Si Si Si Si Si Si Si Si Si Si Si Si Si Si Si Si Si Si Si Si Si Si Si Si Si Si Si Si Si Si Si Si Si Si Si Si Si Si Si Si Si Si Si Si Si Si Si Si Si Si Si Si Si Si Si Si Si Si Si Si Si Si Si Si Si Si Si Si Si Si Si Si Si Si Si Si Si Si Si Si Si Si Si Si Si Si Si Si Si Cl", "lowest_form_A": [[5.16, 2.87, 0.0], [7.18, 0.42, 0.0], [1.04, 1.7, 1.98], [3.08, 4.14, 1.98], [1.04, 1.7, 26.96], [3.08, 4.14, 26.96], [5.16, 7.75, 0.0], [7.18, 5.31, 0.0], [1.04, 6.58, 1.98], [3.08, 9.02, 1.98], [1.04, 6.58, 26.96], [3.08, 9.02, 26.96], [2.46, 2.66, 0.0], [7.82, 2.87, 0.0], [4.52, 0.43, 0.0], [1.66, 0.22, 0.0], [2.46, 7.55, 0.0], [7.82, 7.75, 0.0], [4.52, 5.31, 0.0], [1.66, 5.1, 0.0], [5.14, 0.54, 4.13], [7.2, 2.98, 4.13], [3.09, 1.8, 6.17], [1.03, 4.24, 6.17], [5.14, 3.09, 8.28], [7.2, 0.65, 8.28], [3.08, 4.35, 10.32], [1.02, 1.91, 10.34], [7.17, 3.19, 12.5], [5.15, 0.77, 12.43], [3.14, 2.01, 14.47], [1.06, 4.47, 14.47], [7.17, 3.19, 16.43], [5.15, 0.77, 16.51], [3.08, 4.35, 18.61], [1.03, 1.91, 18.6], [5.14, 3.09, 20.66], [7.2, 0.65, 20.66], [1.03, 4.25, 22.77], [3.09, 1.8, 22.77], [5.14, 0.54, 24.81], [7.2, 2.98, 24.81], [5.14, 5.42, 4.13], [7.2, 7.86, 4.13], [3.08, 6.69, 6.17], [1.03, 9.13, 6.18], [5.14, 7.97, 8.29], [7.2, 5.53, 8.29], [3.1, 9.24, 10.34], [1.02, 6.79, 10.35], [7.19, 8.09, 12.48], [5.17, 5.62, 12.51], [3.07, 6.88, 14.47], [1.03, 9.35, 14.47], [7.19, 8.09, 16.46], [5.17, 5.62, 16.43], [3.1, 9.24, 18.6], [1.02, 6.79, 18.59], [5.14, 7.97, 20.65], [7.2, 5.53, 20.65], [1.03, 9.13, 22.76], [3.08, 6.69, 22.77], [5.14, 5.42, 24.81], [7.2, 7.86, 24.81], [0.29, 4.14, 2.04], [3.82, 1.69, 2.04], [5.87, 4.15, 2.07], [6.47, 1.7, 2.07], [1.76, 2.95, 4.09], [2.35, 0.51, 4.09], [4.42, 2.98, 4.13], [7.92, 0.54, 4.13], [0.31, 1.8, 6.2], [3.8, 4.25, 6.2], [6.48, 4.26, 6.2], [5.87, 1.82, 6.2], [2.36, 3.07, 8.25], [1.75, 0.63, 8.26], [7.92, 3.09, 8.27], [4.43, 0.64, 8.25], [0.3, 4.35, 10.34], [3.79, 1.91, 10.29], [6.48, 1.94, 10.37], [5.88, 4.38, 10.36], [2.35, 0.74, 12.41], [1.75, 3.18, 12.41], [7.93, 0.73, 12.45], [4.34, 3.23, 12.3], [0.37, 2.04, 14.47], [3.72, 4.45, 14.47], [6.67, 4.86, 14.47], [7.93, 0.73, 16.49], [4.34, 3.23, 16.63], [2.35, 0.74, 16.53], [1.75, 3.18, 16.53], [6.49, 1.94, 18.57], [5.88, 4.38, 18.58], [3.79, 1.91, 18.65], [0.3, 4.35, 18.6], [7.92, 3.09, 20.67], [4.43, 0.64, 20.69], [1.75, 0.63, 20.68], [2.36, 3.07, 20.69], [5.87, 1.82, 22.74], [6.48, 4.26, 22.74], [3.8, 4.25, 22.74], [0.31, 1.8, 22.74], [7.92, 0.54, 24.81], [4.42, 2.98, 24.81], [1.76, 2.95, 24.85], [2.35, 0.51, 24.85], [5.87, 4.15, 26.87], [6.47, 1.7, 26.87], [0.29, 4.14, 26.9], [3.82, 1.69, 26.9], [0.29, 9.02, 2.04], [3.82, 6.58, 2.04], [5.87, 9.03, 2.07], [6.47, 6.59, 2.07], [1.76, 7.84, 4.1], [2.35, 5.4, 4.09], [4.42, 7.87, 4.13], [7.92, 5.43, 4.13], [0.31, 6.69, 6.2], [3.8, 9.13, 6.19], [6.48, 9.15, 6.2], [5.87, 6.71, 6.2], [2.37, 7.96, 8.26], [1.75, 5.52, 8.26], [7.92, 7.97, 8.27], [4.42, 5.53, 8.27], [0.31, 9.22, 10.34], [3.82, 6.79, 10.35], [6.47, 6.83, 10.38], [5.88, 9.27, 10.36], [2.36, 5.62, 12.4], [1.77, 8.06, 12.41], [7.94, 5.64, 12.4], [4.46, 8.09, 12.46], [5.79, 7.22, 14.47], [0.47, 6.91, 14.47], [3.69, 9.31, 14.47], [7.94, 5.64, 16.54], [4.46, 8.09, 16.48], [2.36, 5.62, 16.54], [1.77, 8.06, 16.53], [6.47, 6.83, 18.56], [5.88, 9.27, 18.58], [3.82, 6.79, 18.59], [0.31, 9.22, 18.6], [7.92, 7.97, 20.67], [4.42, 5.53, 20.67], [1.75, 5.52, 20.68], [2.37, 7.96, 20.68], [5.86, 6.7, 22.74], [6.48, 9.15, 22.74], [3.8, 9.13, 22.75], [0.31, 6.69, 22.74], [7.92, 5.42, 24.81], [4.42, 7.87, 24.81], [1.76, 7.84, 24.85], [2.35, 5.4, 24.85], [5.87, 9.03, 26.87], [6.47, 6.59, 26.87], [0.29, 9.02, 26.9], [3.82, 6.58, 26.9], [5.73, 1.92, 14.47]], "top_of_the_easiest_route_A": [[5.16, 2.87, 0.0], [7.18, 0.42, 0.0], [1.04, 1.7, 1.98], [3.08, 4.14, 1.98], [1.04, 1.7, 26.96], [3.08, 4.14, 26.96], [5.16, 7.75, 0.0], [7.18, 5.31, 0.0], [1.04, 6.58, 1.98], [3.08, 9.02, 1.98], [1.04, 6.58, 26.96], [3.08, 9.02, 26.96], [2.46, 2.66, 0.0], [7.82, 2.87, 0.0], [4.52, 0.43, 0.0], [1.66, 0.22, 0.0], [2.46, 7.55, 0.0], [7.82, 7.75, 0.0], [4.52, 5.31, 0.0], [1.66, 5.1, 0.0], [5.15, 0.55, 4.13], [7.19, 2.98, 4.13], [3.08, 1.81, 6.18], [1.02, 4.26, 6.18], [5.17, 3.09, 8.33], [7.21, 0.69, 8.28], [3.09, 4.35, 10.33], [1.04, 1.9, 10.36], [7.17, 3.15, 12.42], [5.24, 0.85, 12.36], [3.09, 2.01, 14.47], [1.05, 4.46, 14.48], [7.18, 3.18, 16.46], [5.16, 0.75, 16.52], [3.1, 4.34, 18.62], [1.05, 1.89, 18.6], [5.14, 3.08, 20.66], [7.21, 0.64, 20.66], [1.03, 4.24, 22.77], [3.09, 1.8, 22.77], [5.15, 0.54, 24.81], [7.2, 2.98, 24.81], [5.14, 5.43, 4.13], [7.2, 7.87, 4.13], [3.09, 6.69, 6.17], [1.03, 9.14, 6.16], [5.15, 7.98, 8.29], [7.19, 5.54, 8.27], [3.0, 9.26, 10.32], [0.98, 6.8, 10.33], [7.22, 8.06, 12.57], [5.12, 5.74, 12.5], [3.05, 6.85, 14.5], [1.05, 9.34, 14.47], [7.17, 8.08, 16.44], [5.16, 5.61, 16.46], [3.09, 9.23, 18.62], [1.04, 6.79, 18.61], [5.15, 7.96, 20.66], [7.21, 5.52, 20.66], [1.03, 9.12, 22.77], [3.09, 6.68, 22.77], [5.14, 5.42, 24.81], [7.2, 7.86, 24.81], [0.29, 4.13, 2.03], [3.82, 1.69, 2.04], [5.87, 4.15, 2.07], [6.47, 1.71, 2.06], [1.75, 2.96, 4.09], [2.35, 0.52, 4.09], [4.42, 2.98, 4.12], [7.92, 0.54, 4.11], [0.3, 1.82, 6.19], [3.79, 4.25, 6.18], [6.46, 4.28, 6.19], [5.86, 1.84, 6.21], [2.34, 3.09, 8.25], [1.75, 0.65, 8.25], [8.0, 3.14, 8.16], [4.39, 0.63, 8.26], [0.36, 4.32, 10.35], [3.67, 1.91, 10.33], [5.78, 4.6, 10.35], [2.38, 0.72, 12.45], [1.79, 3.17, 12.42], [8.0, 0.71, 12.52], [4.4, 3.26, 12.42], [5.72, 2.18, 14.47], [0.43, 2.01, 14.51], [3.72, 4.44, 14.49], [6.52, 4.63, 14.44], [7.93, 0.75, 16.52], [4.4, 3.18, 16.53], [2.43, 0.68, 16.49], [1.77, 3.15, 16.54], [6.47, 1.93, 18.58], [5.89, 4.37, 18.58], [3.81, 1.89, 18.61], [0.32, 4.34, 18.6], [7.92, 3.08, 20.67], [4.43, 0.64, 20.68], [1.76, 0.62, 20.69], [2.37, 3.06, 20.69], [5.87, 1.81, 22.74], [6.48, 4.26, 22.74], [3.81, 4.24, 22.75], [0.32, 1.8, 22.75], [7.92, 0.54, 24.81], [4.42, 2.98, 24.81], [1.76, 2.95, 24.85], [2.36, 0.51, 24.85], [5.87, 4.15, 26.87], [6.47, 1.7, 26.87], [0.29, 4.14, 26.9], [3.82, 1.69, 26.9], [0.29, 9.02, 2.04], [3.82, 6.58, 2.04], [5.87, 9.04, 2.07], [6.47, 6.59, 2.07], [1.76, 7.85, 4.08], [2.35, 5.4, 4.09], [4.42, 7.87, 4.12], [7.92, 5.43, 4.12], [0.32, 6.69, 6.15], [3.8, 9.14, 6.18], [6.47, 9.16, 6.2], [5.86, 6.72, 6.2], [2.36, 7.98, 8.23], [1.75, 5.53, 8.26], [7.88, 8.01, 8.29], [4.42, 5.54, 8.24], [0.24, 9.25, 10.34], [3.7, 6.79, 10.28], [6.68, 6.78, 10.37], [5.33, 8.54, 10.88], [2.38, 5.62, 12.41], [1.77, 8.02, 12.42], [7.94, 5.61, 12.48], [4.1, 8.61, 13.14], [5.69, 7.16, 14.52], [0.4, 6.9, 14.51], [6.47, 9.58, 14.47], [7.94, 5.63, 16.51], [4.36, 8.06, 16.51], [2.35, 5.59, 16.57], [1.79, 8.06, 16.52], [6.48, 6.81, 18.57], [5.87, 9.25, 18.59], [3.83, 6.78, 18.59], [0.31, 9.23, 18.6], [7.92, 7.96, 20.67], [4.43, 5.52, 20.68], [1.76, 5.5, 20.68], [2.37, 7.94, 20.68], [5.87, 6.7, 22.74], [6.48, 9.14, 22.74], [3.8, 9.12, 22.75], [0.32, 6.68, 22.75], [7.92, 5.42, 24.81], [4.42, 7.86, 24.81], [1.76, 7.84, 24.85], [2.36, 5.39, 24.85], [5.87, 9.03, 26.87], [6.47, 6.59, 26.87], [0.29, 9.02, 26.9], [3.82, 6.58, 26.9], [6.45, 1.81, 10.32]]}, "run_times": ["search for forms and paths on the learned potential PET-MAD (167 atoms): 1,259 s on 16 vCPUs (Intel Xeon).", "r²SCAN relaxations of forms, paths and saddles in the DFT code, 18 runs (167 atoms): 11 to 154 s each on one H100.", "force constants on the learned potential PET-MAD, from which DFT's optimiser starts, 15 runs (167 atoms): 43 to 325 s each on 8 vCPUs (AMD EPYC, Intel Xeon).", "search for forms and paths on the learned potential PET-MAD, 12 runs (95 to 167 atoms): 3 to 435 s each on 8 vCPUs (AMD EPYC, Intel Xeon).", "r²SCAN single point, with a search for lower electronic states, in the DFT code, 14 runs (167 atoms): 30 to 38 s each on one H100.", "PBEsol stresses of the perfect crystal, for its lattice, in the DFT code (6 atoms): 76 s on 16 vCPUs (AMD EPYC).", "PBEsol single point, with a search for lower electronic states, in the DFT code, 5 runs (167 to 168 atoms): 21 to 37 s each on one H100.", "RPBE stresses of the perfect crystal, for its lattice, in the DFT code (6 atoms): 59 s on 16 vCPUs (AMD EPYC).", "RPBE single point, with a search for lower electronic states, in the DFT code, 5 runs (167 to 168 atoms): 20 to 36 s each on one H100.", "r²SCAN single point, with a search for lower electronic states, in the DFT code (168 atoms): 27 s on one H200.", "r²SCAN relaxations of forms, paths and saddles in the DFT code, 11 runs (95 atoms): 137 to 723 s each on 8 vCPUs (AMD EPYC, Intel Xeon).", "r²SCAN single point, with a search for lower electronic states, in the DFT code, 8 runs (95 to 96 atoms): 220 to 668 s each on 8 vCPUs (AMD EPYC, Intel Xeon).", "PBEsol single point, with a search for lower electronic states, in the DFT code, 3 runs (95 to 96 atoms): 196 to 456 s each on 8 vCPUs (AMD EPYC, Intel Xeon).", "RPBE single point, with a search for lower electronic states, in the DFT code, 3 runs (95 to 96 atoms): 174 to 436 s each on 8 vCPUs (AMD EPYC, Intel Xeon)."]}